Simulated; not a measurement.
{"formula": "GdAcV2O8", "space_group": "I-4m2", "property": "Bader charges", "method": {"name": "r²SCAN, with Bader's analysis of the density", "program": "our DFT code", "known_error": "In our tests on over 100 crystals, our DFT code's and VASP's mean charges of an element differed by 0.01 e in the median, and by about 0.3 e at most, in perchlorates, where our DFT code's match a calculation with all the electrons."}, "notes": ["A Bader charge is not an oxidation state: in a salt it's usually smaller, and in an alloy it also counts how the atoms share the space.", "Our own script averages the atoms' charges, and gives any maximum of the density on a bond between two like atoms of a non-metal or metalloid to those atoms.", "The values leave out spin–orbit coupling.", "The remaining notes are on the crystal's structure and ground state.", "In a wide-gap oxide of Ti, V, Nb, Ta, Mo or W, the gap in r²SCAN is typically 0 to 15% below the measured edge of absorption, by our tests.", "r²SCAN can choose the wrong magnetic order, or give one to a crystal that really has none."], "caution": "The crystal's structure or ground state is in some doubt; see the notes after the results.", "structure": {"cell": {"a": 7.44, "c": 6.522}, "sites": [["Gd", "2a", 0, 0, 0], ["Ac", "2c", 0, 0.5, 0.25], ["V", "2b", 0, 0, 0.5], ["V", "2d", 0, 0.5, 0.75], ["O", "8i", 0.172, 0, 0.6736], ["O", "8i", 0.3167, 0, 0.0902]], "relaxed_in": "r²SCAN", "starting_structure": "a guess, made by putting other elements into another crystal's structure, and relaxing or resizing it with learned potentials"}, "values": {"mean_charges_e": {"Gd": 2.27, "Ac": 2.37, "V": 2.26, "O": -1.15}, "mean_basin_volumes_Å3": {"Gd": 14.7, "Ac": 20.1, "V": 7.6, "O": 16.3}}, "ground_state": {"method": "r²SCAN", "program": "our DFT code", "energy_above_hull_meV_per_atom": 29, "magnetic_order": "ferromagnetic", "kind_of_order_is_decided_in_this_method": false}, "notes_on_the_results": {"notes": ["The remaining notes are on the crystal's structure and ground state.", "The magnetic order is undecided, since the lowest states are too close to rank with confidence."]}, "run_times": {"this_property": ["Our DFT code, r²SCAN single point with Bader charges (12 atoms, 256 k-points, spin-polarised): 39 s on 4 vCPUs (AMD EPYC)."]}}